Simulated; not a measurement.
{"formula": "LaNi4Au", "space_group": "P-6m2", "property": "magnetic ground state among collinear orders", "method": {"name": "r²SCAN", "program": "dft", "known_error": "On metals of V to Ni other than oxides and halides in our tests, it told rightly whether a magnet has a net moment or is an antiferromagnet in 82 of 96, made strong magnets' net moments 14% too large on average, and gave moments to 13 of 22 that have no magnetic order. Its competing phases and elements may have used any of our builds. Put on one zero, their energies agreed within 0.13 meV per atom in nine of ten, but about one magnetic run in fifty ended in another state."}, "notes": ["The moments are spins alone, and a site's is that within a sphere whose radius is about 0.4 of its atom's shortest bond.", "A label such as Ni1 counts that element's sites, in the structure's order.", "The values with spin–orbit coupling rest on a further run, with no atom moved and the spins started along c. All the others leave it out.", "Moments that are too large can reverse the polarisation's sign, as they do in iron.", "In our tests r²SCAN made most magnetic metals' net moments too large, a few by over half. A weak moment can be several times too large, and even a large one may not be real."], "caution": "Some of these results are doubtful; see the notes after them.", "structure": {"cell": {"a": 5.162, "c": 4.042}, "sites": [["La", "1a", 0, 0, 0], ["Ni", "1c", "1/3", "2/3", 0], ["Ni", "3k", 0.4913, 0.5087, 0.5], ["Au", "1e", "2/3", "1/3", 0]], "relaxed_in": "r²SCAN", "starting_structure": "a guess, made by putting other elements into another crystal's structure, and relaxing or resizing it with learned potentials"}, "values": {"magnetic_order": "ferromagnetic", "kind_of_order_is_decided_in_this_method": true, "net_moment_μB_per_formula_unit": 1.31, "magnetisation_T": 0.16, "site_moments_μB": {"La": -0.07, "Ni1": 0.39, "Ni2": 0.42}, "spin_polarisation_at_fermi_level_percent": -53, "with_spin_orbit": {"sizes_of_spin_moments_μB": {"Ni": 0.4}, "net_spin_moment_μB_per_formula_unit": 1.23}, "without_it_on_the_same_k_points": {"sizes_of_spin_moments_μB": {"Ni": 0.4}, "net_spin_moment_μB_per_formula_unit": 1.23}, "list_of_orders": [{"order": "parallel spins", "energy_meV_per_magnetic_atom": 0}, {"order": "spins opposed in half of the Ni2–Ni2 pairs at 2.72 Å (0.2 to 0.5 μB on only 5/8 of the Ni)", "energy_meV_per_magnetic_atom": 14.9}, {"order": "spins opposed in none of the Ni1–Ni2 pairs at 2.47 Å and 2/3 of the Ni2–Ni2 pairs at 2.72 Å", "energy_meV_per_magnetic_atom": 15.9}]}, "ground_state": {"method": "r²SCAN", "program": "dft", "energy_above_hull_meV_per_atom": 77}, "notes_on_the_results": {"notes": ["By their coarse meshes of k-points, the list's energies can be several meV off.", "The polarisation is averaged over about 0.1 eV, and is negative since it favours the minority spin.", "Learned potentials relaxed some other structures of this formula and put them higher, and DFT didn't calculate them, so one may still be lower.", "DFT often gives a metal weak moments that the real one lacks, so this one's may not be real.", "This is the lowest state found from 11 collinear starts. The list's distances and energies, per Ni, are from rougher runs with fewer k-points, on the structure relaxed from parallel spins. The list leaves out further states, from +21 up."]}}